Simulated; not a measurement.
{"series": "Adsorption of the chlorosilanes on hydroxylated wurtzite ZnO(0001), with 5.6 bridging OH per nm², beyond DFT", "what_changes": "the number of Cl", "about": "These values are gathered from the members' own records, and the series may have further members that aren't given here. A pair of members is compared in the methods that have both. The methods disagree on it if two put it in opposite orders, each by more than any stated margin, and it's otherwise too close to tell if one is within that margin. Signs are counted likewise. A percentage is null where the mean size is within the margin. Agreement between methods doesn't show that they're right.", "quantities": [{"quantity": "adsorption energy, in eV", "methods_and_checks": ["Plane-wave PAW DFT, with one adsorbate in a periodic slab's cell. A learned potential proposed the poses, r²SCAN+rVV10 relaxed the best, and the other functionals took its lowest structure, which they relaxed again on metals and left as it was elsewhere, so another form may be lower in them. Each value is for the lowest structure found in which the adsorbate stays whole, counted from the clean slab and the free adsorbate, and is negative for binding. A member that reacted in every start, or in effect in its lowest structure, is missing. Reactions weren't searched for and no barrier was calculated, so a member with no remark on a lower product may be only metastable too. Members can also differ in their cell, as each one's coverage shows, and unlike surfaces in their slab's thickness and in how fully they're ended. The methods beyond DFT are single points on r²SCAN+rVV10's structures. The RPA takes the whole slab and PBEsol's orbitals, and rSE adds renormalised single excitations. A CCSD(T)-corrected value is RPA+rSE's on the slab, or failing that r²SCAN+rVV10's, plus CCSD(T)'s difference from it on a capped cluster."], "members": [{"member": "SiH4", "note": "0.9 per nm²; Si bonded to the surface's O at 1.69 Å, with 3 Zn–O bonds of the slab opened; the search also met a lower product of a reaction, at -1.35 eV in r²SCAN+rVV10; in r²SCAN+rVV10 its class is unchecked against measurements; in RPA+rSE its class is unchecked against measurements", "RPA+rSE": -0.54, "RPA": -0.36, "r²SCAN+rVV10": -0.86, "rev-vdW-DF2": -0.65, "RPBE-D3": -0.76, "HSE06-D3": -0.94, "ωB97M-V": -0.63}, {"member": "SiCl4", "note": "0.9 per nm²; Si bonded to the surface's O at 1.69 Å, hydrogen-bonded, with 3 Zn–O bonds of the slab opened; the search also met a lower product of a reaction, at -3.51 eV in r²SCAN+rVV10; in r²SCAN+rVV10 its class is unchecked against measurements; in RPA+rSE its class is unchecked against measurements", "RPA+rSE": -1.66, "RPA": -1.49, "r²SCAN+rVV10": -1.85, "rev-vdW-DF2": -1.57, "RPBE-D3": -1.57, "HSE06-D3": -2.04, "ωB97M-V": -1.85}], "agreement": {"margin": 0.05, "all methods": {"on_each_member's_sign": {"agree": 2, "disagree": 0}, "on_each_pair's_order": {"agree": 1, "disagree": 0}}, "RPA against RPA+rSE": {"on_each_member's_sign": {"agree": 2, "disagree": 0}, "on_each_pair's_order": {"agree": 1, "disagree": 0}, "mean_difference": 0.175, "mean_absolute_difference_as_percent_of_the_mean_size": 15.9, "mean_absolute_difference_in_changes_between_members_as_percent_of_their_mean_size": 0.9}, "r²SCAN+rVV10 against RPA+rSE": {"on_each_member's_sign": {"agree": 2, "disagree": 0}, "on_each_pair's_order": {"agree": 1, "disagree": 0}, "mean_difference": -0.255, "mean_absolute_difference_as_percent_of_the_mean_size": 23.2, "mean_absolute_difference_in_changes_between_members_as_percent_of_their_mean_size": 11.6}, "rev-vdW-DF2 against RPA+rSE": {"on_each_member's_sign": {"agree": 2, "disagree": 0}, "on_each_pair's_order": {"agree": 1, "disagree": 0}, "mean_difference": -0.01, "mean_absolute_difference_as_percent_of_the_mean_size": 9.1, "mean_absolute_difference_in_changes_between_members_as_percent_of_their_mean_size": 17.9}, "RPBE-D3 against RPA+rSE": {"on_each_member's_sign": {"agree": 2, "disagree": 0}, "on_each_pair's_order": {"agree": 1, "disagree": 0}, "mean_difference": -0.065, "mean_absolute_difference_as_percent_of_the_mean_size": 14.1, "mean_absolute_difference_in_changes_between_members_as_percent_of_their_mean_size": 27.7}, "HSE06-D3 against RPA+rSE": {"on_each_member's_sign": {"agree": 2, "disagree": 0}, "on_each_pair's_order": {"agree": 1, "disagree": 0}, "mean_difference": -0.39, "mean_absolute_difference_as_percent_of_the_mean_size": 35.5, "mean_absolute_difference_in_changes_between_members_as_percent_of_their_mean_size": 1.8}, "ωB97M-V against RPA+rSE": {"on_each_member's_sign": {"agree": 2, "disagree": 0}, "on_each_pair's_order": {"agree": 1, "disagree": 0}, "mean_difference": -0.14, "mean_absolute_difference_as_percent_of_the_mean_size": 12.7, "mean_absolute_difference_in_changes_between_members_as_percent_of_their_mean_size": 8.9}}}]}